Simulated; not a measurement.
{"series": "Adsorption of H2O2 on monoclinic HfO₂(-111)", "what_changes": "how the surface is ended", "about": "These values are gathered from the members' own records, and the series may have further members that aren't given here. A pair of members is compared in the methods that have both. The methods disagree on it if two put it in opposite orders, each by more than any stated margin, and it's otherwise too close to tell if one is within that margin. Signs are counted likewise. A percentage is null where the mean size is within the margin. Agreement between methods doesn't show that they're right.", "quantities": [{"quantity": "adsorption energy, in eV", "methods_and_checks": ["Plane-wave PAW DFT, with one adsorbate in a periodic slab's cell. A learned potential proposed the poses, r²SCAN+rVV10 relaxed the best, and the other functionals took its lowest structure, which they relaxed again on metals and left as it was elsewhere, so another form may be lower in them. Each value is for the lowest structure found in which the adsorbate stays whole, counted from the clean slab and the free adsorbate, and is negative for binding. A member that reacted in every start, or in effect in its lowest structure, is missing. Reactions weren't searched for and no barrier was calculated, so a member with no remark on a lower product may be only metastable too. Members can also differ in their cell, as each one's coverage shows, and unlike surfaces in their slab's thickness and in how fully they're ended."], "members": [{"member": "bare monoclinic HfO₂(-111)", "note": "0.8 per nm²; O bonded to the surface's Hf at 2.22 Å, hydrogen-bonded; the search also met a lower product of a reaction, at -2.32 eV in r²SCAN+rVV10", "r²SCAN+rVV10": -1.59, "rev-vdW-DF2": -1.39, "RPBE-D3": -1.16, "HSE06-D3": -1.46, "ωB97M-V": -1.46}, {"member": "chlorinated monoclinic HfO₂(-111), with 2.3 terminal Cl and 6.9 bridging Cl per nm²", "note": "0.8 per nm²; hydrogen-bonded; its class is unchecked against measurements", "r²SCAN+rVV10": -0.45, "rev-vdW-DF2": -0.38, "RPBE-D3": -0.27, "HSE06-D3": -0.37, "ωB97M-V": -0.42}, {"member": "fluorinated monoclinic HfO₂(-111), with 18.3 F per nm²", "note": "0.8 per nm²; O bonded to the surface's Hf at 2.33 Å, hydrogen-bonded, with 1 Hf–F bond of the slab opened; counted from a metastable form of the clean slab; its class is unchecked against measurements", "r²SCAN+rVV10": -1.12, "rev-vdW-DF2": -0.88, "RPBE-D3": -0.59, "HSE06-D3": -0.98, "ωB97M-V": -1.05}, {"member": "hydroxylated monoclinic HfO₂(-111), with 2.3 terminal OH and 2.3 bridging OH per nm²", "note": "0.8 per nm²; O bonded to the surface's Hf at 2.30 Å, hydrogen-bonded; its class is unchecked against measurements", "r²SCAN+rVV10": -1.59, "rev-vdW-DF2": -1.4, "RPBE-D3": -1.26, "HSE06-D3": -1.45, "ωB97M-V": -1.54}, {"member": "hydroxylated monoclinic HfO₂(-111), with 2.3 terminal OH, 2.3 bridging OH and 2.3 H₂O per nm²", "note": "0.8 per nm²; O bonded to the surface's Hf at 2.30 Å, hydrogen-bonded; its class is unchecked against measurements", "r²SCAN+rVV10": -1.44, "rev-vdW-DF2": -1.25, "RPBE-D3": -1.05, "HSE06-D3": -1.31, "ωB97M-V": -1.3}], "agreement": {"margin": 0.05, "all methods": {"on_each_member's_sign": {"agree": 5, "disagree": 0}, "on_each_pair's_order": {"agree": 9, "disagree": 0, "too_close_to_tell": 1}}, "rev-vdW-DF2 against r²SCAN+rVV10": {"on_each_member's_sign": {"agree": 5, "disagree": 0}, "on_each_pair's_order": {"agree": 9, "disagree": 0, "too_close_to_tell": 1}, "mean_difference": 0.178, "mean_absolute_difference_as_percent_of_the_mean_size": 14.4, "mean_absolute_difference_in_changes_between_members_as_percent_of_their_mean_size": 12.7}, "RPBE-D3 against r²SCAN+rVV10": {"on_each_member's_sign": {"agree": 5, "disagree": 0}, "on_each_pair's_order": {"agree": 9, "disagree": 0, "too_close_to_tell": 1}, "mean_difference": 0.372, "mean_absolute_difference_as_percent_of_the_mean_size": 30.0, "mean_absolute_difference_in_changes_between_members_as_percent_of_their_mean_size": 29.1}, "HSE06-D3 against r²SCAN+rVV10": {"on_each_member's_sign": {"agree": 5, "disagree": 0}, "on_each_pair's_order": {"agree": 9, "disagree": 0, "too_close_to_tell": 1}, "mean_difference": 0.124, "mean_absolute_difference_as_percent_of_the_mean_size": 10.0, "mean_absolute_difference_in_changes_between_members_as_percent_of_their_mean_size": 4.7}, "ωB97M-V against r²SCAN+rVV10": {"on_each_member's_sign": {"agree": 5, "disagree": 0}, "on_each_pair's_order": {"agree": 9, "disagree": 0, "too_close_to_tell": 1}, "mean_difference": 0.084, "mean_absolute_difference_as_percent_of_the_mean_size": 6.8, "mean_absolute_difference_in_changes_between_members_as_percent_of_their_mean_size": 10.9}}}]}